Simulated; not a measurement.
{"series": "Thermal ALD on TiSi(210) from Ti(N(CH3)2)3Cp", "what_changes": "the co-reactant", "about": "These values are gathered from the members' own records, and the series may have further members that aren't given here. A pair of members is compared in the methods that have both. The methods disagree on it if two put it in opposite orders, each by more than any stated margin, and it's otherwise too close to tell if one is within that margin. Signs are counted likewise. A percentage is null where the mean size is within the margin. Agreement between methods doesn't show that they're right.", "quantities": [{"quantity": "the width of the film's window of self-limited growth up to 400 °C, in K (25 for each temperature in it)", "methods_and_checks": ["Our own mean-field simulations of thermal ALD on one face of the film, every 25 °C from 50 to 650 °C, with rate constants from plane-wave DFT: rev-vdW-DF2's structures and vibrations, and each functional's single points. Doses are 10 Pa of the precursor for 2 s and 100 Pa of each co-reactant for 10 s. optB88-vdW is close kin to rev-vdW-DF2, and RPBE has no dispersion, which can give a molecule a false barrier to landing. The model has only the film's own surface and buries free carbon only where a quantity says so, so it can miss the decomposition that ends a real window. It assumes that by-products never return, so that an uphill cycle can run, that a dose of Si or B limits itself, and that just one layer of a compound film can react in a cycle, and mixes freely. It also assumes that H and a co-reactant's own species don't crowd the precursor's, though in DFT's layers they do. Many windows rest on that, so a note gives rev-vdW-DF2's value with shared crowding where it differs. Each cycle has its own list of steps, whose choice can change a carbon-bearing precursor's growth hundreds of times, and decide whether there is any. A full layer can jam, since a step's products need their whole size in it, which can give a false lack of growth. Growth can be very sensitive to those sizes: making one residue 7% smaller cut one cycle's a hundredfold, and giving fragments that differ only in H their own sizes, in place of one, moved some onsets by over 200 K, in several functionals alike. Growth counts as the film's where it's near its composition, the precursor doesn't go on depositing with its residues, and no one foreign solid stays favoured, with over one atom a nm² of its foreign elements on the face, through all the doses (in unlimited growth, the precursor's) of the last cycle, or of most of the last ones where they swing. One usually is after some dose, so a real film may be impure. Growth doesn't count as self-limited where a longer dose of the precursor, or of a co-reactant with Al or Zn, was found to raise the deposit steeply, to several layers. All four functionals put every checked deposition from a halide, a carbonyl or RuO4 too far uphill, by about half of its enthalpy's mean size, so a lack of growth, or etching, may be false even where they agree. This model missed our pass mark against published processes (70% of each outcome right, and temperatures within 50 K, better than guessing their median and 75% in order). So did an earlier version, whose cases guided its changes. It ran at its own doses, on flat faces, and is fitted to no case, but wasn't built blind to any. Growth counted, self-limited or not, at any temperature that the paper tried, unless one foreign solid stayed favoured. The figures are rev-vdW-DF2's. Its new cases are too few for a pass. Of 6 processes that grew the metal, it grew it in 3, but all of those are just old cases with one more dose. In 6 that grew an oxide or a nitride, it grew no metal, but nothing else either. For 7 precursors, its temperatures of decomposition were a mean 219 K from the published ones (42% of the absolute temperature; +162 K with its sign), or 120 K (23%; +40 K) if their carbon can become graphite, against 85 K for guessing their median. Many of the published ones are only upper bounds, and one is disputed. On the old cases, which are no test of the changes, it grew the metal in 19 of the 24 that did (RPBE in 4, and rev-vdW-DF2 in 2 if every adsorbate crowds every other), and wrongly in 3 of the 11 that didn't. It was off by 78 K (16%; +58 K) in 18 lowest reported temperatures of growth, against 47 K for guessing, and by 267 K (50%; +255 K) in 8 of decomposition, or 126 K (24%; +37 K) with graphite, against 86 K. Temperatures outside 50 to 650 °C count as those ends, and without graphite 9 of the 15 precursors didn't decompose below 650 °C. Most of the processes that grew the metal burn the ligands of Ru, Rh or Ir, and none confirms the model's growth from a chloride, or of a silicide or an aluminide. The model also missed our pass mark on published processes for Co, Cu, Ni, Pt, W and four nitrides, with no silicide or aluminide among them. They were listed beforehand, but the model was then changed after runs on closely related cycles, and a few weren't calculated. In rev-vdW-DF2 it grew the metal in 13 of 15 that did (7 if every adsorbate crowds every other, and 4 in RPBE), though two of those were only a Cu precursor's own decomposition. The count stayed at 13 until more of nitrogen's steps were added, which made it 14, but that came after these results had been seen, so the gain is no test. It grew the metal in just 2 of 12 more that had been set aside as poorer tests. It grew a conducting nitride in 2 of 10 that did, and only from 450 °C. Of 28 that gave an oxide, another nitride or nothing, it wrongly grew the conductor in 11 (4 with that crowding), and nothing in 14. With O₂ or O₃ as the only co-reactant, all 12 processes of Co, Cu, Ni and W really gave oxides, but it gave the metal in 7. It was off by a mean 122 K (23% of the absolute temperature; +89 K with its sign) in 11 lowest reported temperatures of growth, most of all on the nitrides, against 79 K for guessing their median. In 11 temperatures of decomposition, many only bounds and none on Cu or Ni, it was off by 264 K (51%; +264 K), or 135 K (26%; +84 K) with graphite, against 66 K. Those figures count as 650 °C the 2 that didn't grow below that, and the 7 that didn't decompose (1 with graphite)."], "members": [{"member": "Si2Cl6 and then H2", "note": "The precursor's carbon has no sink in the model's main runs, so any that stays shuts the face, and limits the growth by assumption. A lack of deposition by the precursor alone, or a window's upper end, is therefore no sign that it's stable. In the other limit, if its carbon can also become graphite with no barrier, which may be too easy, the precursor alone first goes on depositing at 400 °C in rev-vdW-DF2. Only bare C atoms and chains become graphite, so any other fragments can jam the face, and delay that by over 100 K. At 350 to 375 °C in optB88-vdW the cycles don't settle, but swing, and their mean is given. Such swings need the model's uniform layer, and may not be real. Up to 400 °C the film is etched as TiCl4 in only some functionals (400 °C in optB88-vdW), so that may be their error. In rev-vdW-DF2 at 325 °C a dose converts or removes nearly all of the main solid in the one layer within reach, so with a deeper reach it might go on.", "rev-vdW-DF2": 0.0, "r²SCAN+rVV10": 0.0, "optB88-vdW": 0.0, "RPBE": 0.0}, {"member": "Si2H6", "note": "The precursor's carbon has no sink in the model's main runs, so any that stays shuts the face, and limits the growth by assumption. A lack of deposition by the precursor alone, or a window's upper end, is therefore no sign that it's stable. In the other limit, if its carbon can also become graphite with no barrier, which may be too easy, the precursor alone first goes on depositing at 400 °C in rev-vdW-DF2. Only bare C atoms and chains become graphite, so any other fragments can jam the face, and delay that by over 100 K.", "rev-vdW-DF2": 0.0, "r²SCAN+rVV10": 0.0, "optB88-vdW": 0.0, "RPBE": 0.0}, {"member": "Si3H8", "note": "The precursor's carbon has no sink in the model's main runs, so any that stays shuts the face, and limits the growth by assumption. A lack of deposition by the precursor alone, or a window's upper end, is therefore no sign that it's stable. In the other limit, if its carbon can also become graphite with no barrier, which may be too easy, the precursor alone first goes on depositing at 400 °C in rev-vdW-DF2. Only bare C atoms and chains become graphite, so any other fragments can jam the face, and delay that by over 100 K.", "rev-vdW-DF2": 0.0, "r²SCAN+rVV10": 0.0, "optB88-vdW": 0.0, "RPBE": 0.0}, {"member": "SiCl4 and then H2", "note": "The precursor's carbon has no sink in the model's main runs, so any that stays shuts the face, and limits the growth by assumption. A lack of deposition by the precursor alone, or a window's upper end, is therefore no sign that it's stable. In the other limit, if its carbon can also become graphite with no barrier, which may be too easy, the precursor alone first goes on depositing at 400 °C in rev-vdW-DF2. Only bare C atoms and chains become graphite, so any other fragments can jam the face, and delay that by over 100 K. At 350 to 375 °C in optB88-vdW the cycles don't settle, but swing, and their mean is given. Such swings need the model's uniform layer, and may not be real. In rev-vdW-DF2 at 375 °C a dose converts or removes nearly all of the main solid in the one layer within reach, so with a deeper reach it might go on.", "rev-vdW-DF2": 0.0, "r²SCAN+rVV10": 0.0, "optB88-vdW": 0.0, "RPBE": 0.0}, {"member": "SiH2Cl2", "note": "The precursor's carbon has no sink in the model's main runs, so any that stays shuts the face, and limits the growth by assumption. A lack of deposition by the precursor alone, or a window's upper end, is therefore no sign that it's stable. In the other limit, if its carbon can also become graphite with no barrier, which may be too easy, the precursor alone first goes on depositing at 400 °C in rev-vdW-DF2. Only bare C atoms and chains become graphite, so any other fragments can jam the face, and delay that by over 100 K. At 400 °C in optB88-vdW the cycles don't settle, but swing, and their mean is given. Such swings need the model's uniform layer, and may not be real.", "rev-vdW-DF2": 0.0, "r²SCAN+rVV10": 0.0, "optB88-vdW": 0.0, "RPBE": 0.0}, {"member": "SiH2I2", "note": "The precursor's carbon has no sink in the model's main runs, so any that stays shuts the face, and limits the growth by assumption. A lack of deposition by the precursor alone, or a window's upper end, is therefore no sign that it's stable. In the other limit, if its carbon can also become graphite with no barrier, which may be too easy, the precursor alone first goes on depositing at 400 °C in rev-vdW-DF2. Only bare C atoms and chains become graphite, so any other fragments can jam the face, and delay that by over 100 K. At 400 °C in rev-vdW-DF2; 375 to 400 °C in optB88-vdW the cycles don't settle, but swing, and their mean is given. Such swings need the model's uniform layer, and may not be real.", "rev-vdW-DF2": 0.0, "r²SCAN+rVV10": 0.0, "optB88-vdW": 0.0, "RPBE": 0.0}, {"member": "SiH3CH3", "note": "The precursor's carbon has no sink in the model's main runs, so any that stays shuts the face, and limits the growth by assumption. A lack of deposition by the precursor alone, or a window's upper end, is therefore no sign that it's stable. In the other limit, if its carbon can also become graphite with no barrier, which may be too easy, the precursor alone first goes on depositing at 400 °C in rev-vdW-DF2. Only bare C atoms and chains become graphite, so any other fragments can jam the face, and delay that by over 100 K.", "rev-vdW-DF2": 0.0, "r²SCAN+rVV10": 0.0, "optB88-vdW": 0.0, "RPBE": 0.0}, {"member": "SiH3Cl", "note": "The precursor's carbon has no sink in the model's main runs, so any that stays shuts the face, and limits the growth by assumption. A lack of deposition by the precursor alone, or a window's upper end, is therefore no sign that it's stable. In the other limit, if its carbon can also become graphite with no barrier, which may be too easy, the precursor alone first goes on depositing at 400 °C in rev-vdW-DF2. Only bare C atoms and chains become graphite, so any other fragments can jam the face, and delay that by over 100 K.", "rev-vdW-DF2": 0.0, "r²SCAN+rVV10": 0.0, "optB88-vdW": 0.0, "RPBE": 0.0}, {"member": "SiH3N(CH3)2", "note": "The precursor's carbon has no sink in the model's main runs, so any that stays shuts the face, and limits the growth by assumption. A lack of deposition by the precursor alone, or a window's upper end, is therefore no sign that it's stable. In the other limit, if its carbon can also become graphite with no barrier, which may be too easy, the precursor alone first goes on depositing at 400 °C in rev-vdW-DF2. Only bare C atoms and chains become graphite, so any other fragments can jam the face, and delay that by over 100 K.", "rev-vdW-DF2": 0.0, "r²SCAN+rVV10": 0.0, "optB88-vdW": 0.0, "RPBE": 0.0}, {"member": "SiH4", "note": "The precursor's carbon has no sink in the model's main runs, so any that stays shuts the face, and limits the growth by assumption. A lack of deposition by the precursor alone, or a window's upper end, is therefore no sign that it's stable. In the other limit, if its carbon can also become graphite with no barrier, which may be too easy, the precursor alone first goes on depositing at 400 °C in rev-vdW-DF2. Only bare C atoms and chains become graphite, so any other fragments can jam the face, and delay that by over 100 K.", "rev-vdW-DF2": 0.0, "r²SCAN+rVV10": 0.0, "optB88-vdW": 0.0, "RPBE": 0.0}, {"member": "SiH4 and then H2", "note": "The precursor's carbon has no sink in the model's main runs, so any that stays shuts the face, and limits the growth by assumption. A lack of deposition by the precursor alone, or a window's upper end, is therefore no sign that it's stable. In the other limit, if its carbon can also become graphite with no barrier, which may be too easy, the precursor alone first goes on depositing at 400 °C in rev-vdW-DF2. Only bare C atoms and chains become graphite, so any other fragments can jam the face, and delay that by over 100 K. At 350 to 375 °C in optB88-vdW the cycles don't settle, but swing, and their mean is given. Such swings need the model's uniform layer, and may not be real.", "rev-vdW-DF2": 0.0, "r²SCAN+rVV10": 0.0, "optB88-vdW": 0.0, "RPBE": 0.0}, {"member": "SiHCl3 and then H2", "note": "The precursor's carbon has no sink in the model's main runs, so any that stays shuts the face, and limits the growth by assumption. A lack of deposition by the precursor alone, or a window's upper end, is therefore no sign that it's stable. In the other limit, if its carbon can also become graphite with no barrier, which may be too easy, the precursor alone first goes on depositing at 400 °C in rev-vdW-DF2. Only bare C atoms and chains become graphite, so any other fragments can jam the face, and delay that by over 100 K. Up to 400 °C the film is etched as TiCl4 in only some functionals (300 to 400 °C in rev-vdW-DF2; 275 to 400 °C in optB88-vdW; 350 to 400 °C in RPBE), so that may be their error.", "rev-vdW-DF2": 0.0, "r²SCAN+rVV10": 0.0, "optB88-vdW": 0.0, "RPBE": 0.0}], "agreement": {"margin": 25.0, "all methods but RPBE": {"on_each_member's_sign": {"agree": 0, "disagree": 0, "too_close_to_tell": 12}, "on_each_pair's_order": {"agree": 0, "disagree": 0, "too_close_to_tell": 66}}, "all methods": {"on_each_member's_sign": {"agree": 0, "disagree": 0, "too_close_to_tell": 12}, "on_each_pair's_order": {"agree": 0, "disagree": 0, "too_close_to_tell": 66}}, "r²SCAN+rVV10 against rev-vdW-DF2": {"on_each_member's_sign": {"agree": 0, "disagree": 0, "too_close_to_tell": 12}, "on_each_pair's_order": {"agree": 0, "disagree": 0, "too_close_to_tell": 66}, "mean_difference": 0.0, "mean_absolute_difference_as_percent_of_the_mean_size": null, "mean_absolute_difference_in_changes_between_members_as_percent_of_their_mean_size": null}, "optB88-vdW against rev-vdW-DF2": {"on_each_member's_sign": {"agree": 0, "disagree": 0, "too_close_to_tell": 12}, "on_each_pair's_order": {"agree": 0, "disagree": 0, "too_close_to_tell": 66}, "mean_difference": 0.0, "mean_absolute_difference_as_percent_of_the_mean_size": null, "mean_absolute_difference_in_changes_between_members_as_percent_of_their_mean_size": null}, "RPBE against rev-vdW-DF2": {"on_each_member's_sign": {"agree": 0, "disagree": 0, "too_close_to_tell": 12}, "on_each_pair's_order": {"agree": 0, "disagree": 0, "too_close_to_tell": 66}, "mean_difference": 0.0, "mean_absolute_difference_as_percent_of_the_mean_size": null, "mean_absolute_difference_in_changes_between_members_as_percent_of_their_mean_size": null}}}]}